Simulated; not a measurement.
{"material": "R3m GeTe(11-20) on F-43m NbRuSb(110)", "family": "junctions of semiconductors and insulators", "design": {"substrate": "NbRuSb", "film": "GeTe", "fit": 1}, "method": "One abrupt interface between two stoichiometric slabs in vacuum, at 0 K, with the film strained to the substrate. Indices are on the axes of each space group's standard setting. Each crystal was relaxed beforehand in r²SCAN+rVV10 in VASP. The learned potential PET-MAD ranked its faces and endings, and with D3 chose the arrangement, and but for magnetic metals and some other magnets set the film's thinning and inner displacements and each slab's far face, which DFT holds as they are. r²SCAN+rVV10 in our DFT code (PAW, 480 eV, dipole correction) relaxed up to 6 Å on each side of the interface, and the same atoms of each slab alone, for up to three pairs of endings. The values are those of the pair with the highest work of separation less the cost of its two cuts, which is the potential's less what the bare slabs gain in DFT. Band edges are those of the unstrained bulk crystals in HSE06, plus any spin–orbit shift, lined up by the atoms' potentials in each slab's middle, and followed to the interface along any field there. The spin–orbit shifts of GeTe are HSE06's own, on that build. They're how far the whole zone's edges move, against the mean potential, when the coupling is turned on. The spin–orbit shifts of NbRuSb are from r²SCAN in VASP.", "check_against_measurements": {"summary": "The valence offsets were compared with published measurements on 103 pairs, whatever face was measured, and the conduction offsets on 40, many of them derived from measured gaps. They were 0.91 and 0.93 eV off (root mean square). Half of the valence offsets were within 0.38 eV, but 19 missed by over 1 eV, and the worst by 3.9 eV. Sorted afterwards, those with a face that is said to be made neutral by a partly filled plane, or with a warning of a field, did no better than predicting no change, and those with a gap of over 6 eV were about 1.2 eV off. The work and the dipole are unchecked. About a fifth of the library was added after this comparison: most of its magnets, ordered alloys and semimetals, every crystal of over 24 atoms, and those with Pr, Nd or a noble gas.", "properties": {"valence offset": {"bar": "missed, with a mean error in a change of 0.92 eV, against a bar of 0.35 and 1.76 for predicting no change", "least_change_taken_as_resolved": "0.95 eV"}, "conduction offset": {"bar": "missed, with a mean error in a change of 0.70 eV, against a bar of 0.35 and 1.42 for predicting no change", "least_change_taken_as_resolved": "0.95 eV"}}}, "known_limit": "Our DFT code often warns that a k-mesh, which is shifted off Γ, lacks the crystal's symmetry. For 107 bulk crystals with that warning, the HSE06 gaps were within 0.1 eV of VASP's. Its effect on the slabs is untested.", "warnings": ["Nothing tests how far the two crystals would react in time, or whether this interface could be grown. Other faces, endings or oxygen contents can give very different values."], "caution": "Some of these results are doubtful; see the notes after them.", "substrate": {"formula": "NbRuSb", "space_group": "F-43m", "lattice_lengths_A": [6.15, 6.15, 6.15], "face": "(110)", "cells_in_the_ending": 1, "outer_planes_before_relaxing": "NbRuSb, NbRuSb at 2.2 Å", "on_the_relaxed_bare_face": "each element's outermost atom lies at a depth of 0.0 Å for Sb, 0.4 Å for Ru and 0.4 Å for Nb", "hse06_gap_eV": 0.99, "r2scan_rvv10_gap_without_spin_orbit_coupling_eV": 0.56, "spin_orbit_coupling_included": true, "bare_ionisation_energy_eV": 4.67, "bare_electron_affinity_eV": 3.68}, "film": {"formula": "GeTe", "space_group": "R3m", "lattice_lengths_A": [4.177, 4.177, 10.751], "face": "(11-20)", "cells_in_the_ending": 1, "outer_planes_before_relaxing": "GeTe, GeTe at 2.1 Å", "on_the_relaxed_bare_face": "each element's outermost atom lies at a depth of 0.0 Å for Te and 0.2 Å for Ge", "note": "The lattice lengths are the unstrained crystal's, and the bare levels the strained film's.", "hse06_gap_eV": 0.6, "r2scan_rvv10_gap_without_spin_orbit_coupling_eV": 0.55, "spin_orbit_coupling_included": true, "bare_ionisation_energy_eV": 4.68, "bare_electron_affinity_eV": 4.08}, "fit": "1 cell of GeTe(11-20) on 1 of NbRuSb(110), with [1-10-1] along [1-10], in 26.7 Å² and 55 atoms; the film is strained by +4.1% and −0.9% in the plane and −0.4% along its normal", "values": {"valence_offset_eV": 0.46, "conduction_offset_eV": 0.07, "work_of_separation_J_per_m2": 2.03, "shortest_distance_across_A": 2.53, "interface_dipole_eV": 0.47, "alignment": "between types I and II, as the two conduction edges are nearly level"}, "standard_errors": {}, "definitions": {"valence_offset_eV": "The film's valence edge less the substrate's.", "conduction_offset_eV": "The film's conduction edge less the substrate's.", "work_of_separation_J_per_m2": "The energy to part the interface into two relaxed slabs, with the film still strained.", "shortest_distance_across_A": "The shortest distance between an atom of the substrate and one of the film.", "interface_dipole_eV": "How far joining raises the film's levels against the substrate's, from where a common vacuum level puts them."}, "search": ["the learned potential PET-MAD, with D3's dispersion, relaxed 32 placings, and has a work of separation of 2.11 J/m² for this one", "NbRuSb ends, before relaxing and in one cell of its face, in NbRuSb, NbRuSb at 2.2 Å", "GeTe ends, before relaxing and in one cell of its face, in GeTe, GeTe at 2.1 Å"], "other_endings": [], "bonding": "shortest distance across 2.53 Å (Ge–Ru, the film's atom first); contacts within 1.17 times their covalent radii and 0.7 Å of both atoms' shortest: Ge–Ru 3.7 per nm² at 2.53 Å, Te–Ru 3.7 per nm² at 2.74 Å, Te–Nb 7.5 per nm² at 2.89–3.00 Å, Ge–Sb 3.7 per nm² at 2.96 Å", "structure": {"cell_A": [[4.349, 0.0, 0.0], [0.0, 6.15, 0.0], [0.0, 0.0, 60.48]], "symbols": "Nb Ru Sb Nb Ru Sb Nb Ru Sb Nb Ru Sb Nb Ru Sb Nb Ru Sb Nb Ru Sb Nb Ru Sb Nb Ru Sb Nb Ru Sb Nb Ru Sb Ge Te Ge Te Ge Te Ge Te Ge Te Ge Te Ge Te Ge Te Ge Te Ge Te Ge Te", "substrate_atoms": 33, "positions_from_the_learned_potential_A": [[4.35, 0.06, 8.11], [2.18, 1.54, 8.13], [4.35, 3.19, 7.82], [2.17, 3.06, 10.07], [0.0, 4.67, 10.13], [2.17, 6.14, 10.2], [0.0, 0.01, 12.34], [2.17, 1.54, 12.34], [4.35, 3.08, 12.29], [2.17, 3.07, 14.48], [0.0, 4.61, 14.48], [2.17, 0.0, 14.48], [0.0, 0.0, 16.66], [2.17, 1.54, 16.66], [0.0, 3.07, 16.66], [2.17, 3.07, 18.83], [0.0, 4.61, 18.83], [2.17, 0.0, 18.83], [0.0, 0.0, 21.01], [2.17, 1.54, 21.01], [0.0, 3.07, 21.01], [2.17, 3.07, 23.18], [0.0, 4.61, 23.18], [2.17, 0.0, 23.18], [4.35, 6.15, 25.34], [2.17, 1.53, 25.35], [0.0, 3.07, 25.35], [2.17, 3.05, 27.5], [4.35, 4.62, 27.52], [2.17, 6.12, 27.49], [0.01, 6.06, 29.67], [2.17, 1.48, 29.67], [4.34, 3.07, 29.67], [2.17, 2.35, 52.43], [2.17, 5.8, 52.66], [0.11, 5.59, 50.8], [4.3, 2.68, 50.63], [2.39, 2.34, 48.33], [2.19, 5.76, 48.41], [0.33, 5.57, 46.35], [0.02, 2.63, 46.35], [2.5, 2.5, 44.27], [2.19, 5.7, 44.27], [0.33, 5.57, 42.19], [0.02, 2.63, 42.19], [2.5, 2.5, 40.11], [2.19, 5.7, 40.12], [0.33, 5.57, 38.03], [0.02, 2.63, 38.04], [2.43, 2.48, 35.95], [2.21, 5.76, 35.88], [0.22, 5.9, 33.93], [4.34, 2.52, 33.78], [2.22, 2.85, 31.81], [2.14, 5.71, 31.62]], "relaxed_positions_A": [[4.35, 0.06, 8.11], [2.18, 1.54, 8.13], [4.35, 3.19, 7.82], [2.17, 3.06, 10.07], [0.0, 4.67, 10.13], [2.17, 6.14, 10.2], [0.0, 0.01, 12.34], [2.17, 1.54, 12.34], [4.35, 3.08, 12.29], [2.17, 3.07, 14.48], [0.0, 4.61, 14.48], [2.17, 0.0, 14.48], [0.0, 0.0, 16.66], [2.17, 1.54, 16.66], [0.0, 3.07, 16.66], [2.17, 3.07, 18.83], [0.0, 4.61, 18.83], [2.17, 0.0, 18.83], [0.0, 0.0, 21.01], [2.17, 1.54, 21.01], [0.0, 3.07, 21.01], [2.17, 3.07, 23.18], [0.0, 4.61, 23.18], [2.17, 0.0, 23.18], [4.34, 6.14, 25.35], [2.17, 1.53, 25.36], [-0.0, 3.07, 25.35], [2.17, 3.04, 27.54], [4.34, 4.61, 27.51], [2.17, 6.12, 27.51], [-0.0, 6.04, 29.72], [2.17, 1.48, 29.67], [4.35, 3.1, 29.7], [2.19, 2.39, 52.45], [2.19, 5.84, 52.68], [0.13, 5.63, 50.82], [4.32, 2.72, 50.65], [2.42, 2.38, 48.35], [2.22, 5.8, 48.44], [0.35, 5.61, 46.37], [0.04, 2.67, 46.37], [2.53, 2.54, 44.29], [2.22, 5.75, 44.29], [0.35, 5.61, 42.21], [0.04, 2.67, 42.22], [2.53, 2.54, 40.13], [2.22, 5.75, 40.14], [0.35, 5.61, 38.06], [0.04, 2.67, 38.06], [2.46, 2.49, 35.95], [2.25, 5.77, 35.95], [0.31, 5.97, 33.99], [4.36, 2.62, 33.87], [2.26, 2.86, 31.79], [2.1, 5.79, 31.69]], "largest_force_eV_per_A": 0.043}, "notes_on_the_results": {"warnings": ["The slab of NbRuSb carries a field, by which its levels are put 0.15 eV lower at the interface than in its middle. The values are less sure for that.", "Alone, the slab of NbRuSb has states deep in its gap, as a face that isn't fully reconstructed does. Its bare levels, the dipole and the work may therefore be far from a real surface's, and so may the line-up where the crystals hardly bond.", "The comparison with measurements had no search of the whole zone, and took every spin–orbit shift from r²SCAN, so it doesn't test how the edges of GeTe are found here."]}, "run_times": ["structure search with the learned potential PET-MAD and D3 (55 atoms): 116 s on 16 vCPUs (AMD EPYC).", "r²SCAN+rVV10 potentials and edges of a bulk crystal in our DFT code, 2 runs (2 to 3 atoms): 7 to 11 s each on 16 vCPUs (AMD EPYC, Intel Xeon).", "HSE06 band edges of a bulk crystal in our DFT code, 2 runs (2 to 3 atoms): 9 to 11 s each on 16 vCPUs (AMD EPYC).", "r²SCAN+rVV10 relaxation of a slab in our DFT code, 3 runs (22 to 55 atoms): 27 to 184 s each on 16 vCPUs (AMD EPYC).", "r²SCAN+rVV10 single point of a slab in our DFT code, 3 runs (22 to 55 atoms): 14 to 70 s each on 16 vCPUs (AMD EPYC, Intel Xeon).", "HSE06 band edges of NbRuSb, at listed points and over the zone, in our DFT code (3 atoms): 15 s on 16 vCPUs (AMD EPYC).", "HSE06 band edges of GeTe, at listed points and over the zone, in our DFT code (2 atoms): 11 s on 16 vCPUs (AMD EPYC).", "HSE06 band edges of GeTe over the zone, without and with spin–orbit coupling, each started from r²SCAN, in our DFT code (2 atoms): 110 s on 16 vCPUs (Intel Xeon)."]}